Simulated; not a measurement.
{"series": "In at the grain boundaries of Cu (fcc)", "what_changes": "the boundary", "about": "These values are gathered from the members' own records, and the series may have further members that aren't given here. A pair of members is compared in the methods that have both. The methods disagree on it if two put it in opposite orders, each by more than any stated margin, and it's otherwise too close to tell if one is within that margin. Signs are counted likewise. A percentage is null where the mean size is within the margin. Agreement between methods doesn't show that they're right.", "quantities": [{"quantity": "segregation energy, in eV: the guest's lowest form at the boundary less its lowest in the bulk, so negative where it's bound", "methods_and_checks": ["r²SCAN relaxations, from a learned potential's search, with the other methods as single points on those structures, scaled to their own lattices. They're at 0 K, with one guest in a small periodic cell. In our tests on 14 cases in metals, twice the area moved the lowest segregation energy by 0.04 eV on average (6% of the mean size, and at most 0.20 eV), and the change in the work of separation by 0.05 eV on average (5% of the mean size, and at most 0.39 eV). Harder searches on other potentials found a form over 0.05 eV lower, in the bulk or at the boundary, in none of 40 random cases, and on the faces in 1 of 40. This sort missed its lab check, of segregation energies in metals. Differences between guests' enthalpies in one metal were off by 0.43 eV, or 139% of their measured size. The median of three of our higher-energy boundaries stood for a polycrystal. Ours is the lowest site's energy at 0 K, while a measurement is made hot, and averages over many sites."], "members": [{"member": "Σ3 (111)[1-10] symmetric tilt boundary", "r²SCAN": 0.01, "PBEsol": 0.0, "RPBE": 0.01}, {"member": "Σ11 (113)[1-10] symmetric tilt boundary", "r²SCAN": -0.38, "PBEsol": -0.39, "RPBE": -0.31}, {"member": "Σ7 (111) twist boundary", "r²SCAN": -0.27, "PBEsol": -0.27, "RPBE": -0.22}, {"member": "Σ3 (112)[1-10] symmetric tilt boundary", "r²SCAN": -0.37, "PBEsol": -0.36, "RPBE": -0.32}, {"member": "Σ9 (114)[1-10] symmetric tilt boundary", "r²SCAN": -0.62, "PBEsol": -0.63, "RPBE": -0.52}, {"member": "Σ9 (111)/(-1-15)[1-10] asymmetric tilt boundary", "r²SCAN": -0.65, "PBEsol": -0.65, "RPBE": -0.55}, {"member": "Σ27 (115)[1-10] symmetric tilt boundary", "r²SCAN": -0.66, "PBEsol": -0.66, "RPBE": -0.54}, {"member": "Σ11 (332)[1-10] symmetric tilt boundary", "r²SCAN": -0.67, "PBEsol": -0.69, "RPBE": -0.57}, {"member": "Σ5 (001) twist boundary", "r²SCAN": -0.71, "PBEsol": -0.72, "RPBE": -0.6}, {"member": "Σ13 (320)[001] symmetric tilt boundary", "r²SCAN": -0.96, "PBEsol": -0.96, "RPBE": -0.81}, {"member": "Σ9 (221)[1-10] symmetric tilt boundary", "r²SCAN": -0.33, "PBEsol": -0.36, "RPBE": -0.27}, {"member": "Σ19 (331)[1-10] symmetric tilt boundary", "r²SCAN": -0.47, "PBEsol": -0.48, "RPBE": -0.39}, {"member": "Σ13 (431)[-111] symmetric tilt boundary", "r²SCAN": -0.92, "PBEsol": -0.94, "RPBE": -0.78}, {"member": "Σ13 (510)[001] symmetric tilt boundary", "r²SCAN": -1.2, "PBEsol": -1.22, "RPBE": -1.02}, {"member": "Σ7 (321)[-111] symmetric tilt boundary", "r²SCAN": -0.77, "PBEsol": -0.79, "RPBE": -0.66}, {"member": "Σ5 (310)[001] symmetric tilt boundary", "r²SCAN": -1.05, "PBEsol": -1.07, "RPBE": -0.89}, {"member": "Σ17 (410)[001] symmetric tilt boundary", "r²SCAN": -1.13, "PBEsol": -1.16, "RPBE": -0.96}, {"member": "Σ5 (210)[001] symmetric tilt boundary", "r²SCAN": -0.85, "PBEsol": -0.85, "RPBE": -0.72}], "agreement": {"margin": 0.05, "all methods": {"on_each_member's_sign": {"agree": 17, "disagree": 0, "too_close_to_tell": 1}, "on_each_pair's_order": {"agree": 139, "disagree": 0, "too_close_to_tell": 14}}, "PBEsol against r²SCAN": {"on_each_member's_sign": {"agree": 17, "disagree": 0, "too_close_to_tell": 1}, "on_each_pair's_order": {"agree": 141, "disagree": 0, "too_close_to_tell": 12}, "mean_difference": -0.0111, "mean_absolute_difference_as_percent_of_the_mean_size": 1.8, "mean_absolute_difference_in_changes_between_members_as_percent_of_their_mean_size": 3.4}, "RPBE against r²SCAN": {"on_each_member's_sign": {"agree": 17, "disagree": 0, "too_close_to_tell": 1}, "on_each_pair's_order": {"agree": 139, "disagree": 0, "too_close_to_tell": 14}, "mean_difference": 0.104, "mean_absolute_difference_as_percent_of_the_mean_size": 15.6, "mean_absolute_difference_in_changes_between_members_as_percent_of_their_mean_size": 14.5}}}, {"quantity": "change in the ideal work of separation, in eV for each guest, when the boundary is parted into two free faces, with the guest in its lowest form on or just under either face", "methods_and_checks": ["r²SCAN relaxations, from a learned potential's search, with the other methods as single points on those structures, scaled to their own lattices. They're at 0 K, with one guest in a small periodic cell. In our tests on 14 cases in metals, twice the area moved the lowest segregation energy by 0.04 eV on average (6% of the mean size, and at most 0.20 eV), and the change in the work of separation by 0.05 eV on average (5% of the mean size, and at most 0.39 eV). Harder searches on other potentials found a form over 0.05 eV lower, in the bulk or at the boundary, in none of 40 random cases, and on the faces in 1 of 40. This sort passed its lab check, of the sign of a guest's effect on cohesion in metals. Most of those measurements are loose, and the size of the change is unchecked."], "members": [{"member": "Σ3 (111)[1-10] symmetric tilt boundary", "r²SCAN": -1.25, "PBEsol": -1.21, "RPBE": -1.04}, {"member": "Σ11 (113)[1-10] symmetric tilt boundary", "r²SCAN": -0.93, "PBEsol": -0.9, "RPBE": -0.76}, {"member": "Σ7 (111) twist boundary", "r²SCAN": -0.99, "PBEsol": -0.94, "RPBE": -0.81}, {"member": "Σ3 (112)[1-10] symmetric tilt boundary", "r²SCAN": -0.92, "PBEsol": -0.91, "RPBE": -0.74}, {"member": "Σ9 (114)[1-10] symmetric tilt boundary", "r²SCAN": -0.73, "PBEsol": -0.69, "RPBE": -0.59}, {"member": "Σ9 (111)/(-1-15)[1-10] asymmetric tilt boundary", "r²SCAN": -0.64, "PBEsol": -0.62, "RPBE": -0.51}, {"member": "Σ27 (115)[1-10] symmetric tilt boundary", "r²SCAN": -0.72, "PBEsol": -0.7, "RPBE": -0.57}, {"member": "Σ11 (332)[1-10] symmetric tilt boundary", "r²SCAN": -0.65, "PBEsol": -0.61, "RPBE": -0.51}, {"member": "Σ5 (001) twist boundary", "r²SCAN": -0.57, "PBEsol": -0.54, "RPBE": -0.44}, {"member": "Σ13 (320)[001] symmetric tilt boundary", "r²SCAN": -0.38, "PBEsol": -0.36, "RPBE": -0.3}, {"member": "Σ9 (221)[1-10] symmetric tilt boundary", "r²SCAN": -0.95, "PBEsol": -0.9, "RPBE": -0.78}, {"member": "Σ19 (331)[1-10] symmetric tilt boundary", "r²SCAN": -0.84, "PBEsol": -0.81, "RPBE": -0.67}, {"member": "Σ13 (431)[-111] symmetric tilt boundary", "r²SCAN": -0.45, "PBEsol": -0.41, "RPBE": -0.35}, {"member": "Σ13 (510)[001] symmetric tilt boundary", "r²SCAN": -0.14, "PBEsol": -0.1, "RPBE": -0.08}, {"member": "Σ7 (321)[-111] symmetric tilt boundary", "r²SCAN": -0.56, "PBEsol": -0.52, "RPBE": -0.44}, {"member": "Σ5 (310)[001] symmetric tilt boundary", "r²SCAN": -0.28, "PBEsol": -0.25, "RPBE": -0.21}, {"member": "Σ17 (410)[001] symmetric tilt boundary", "r²SCAN": -0.21, "PBEsol": -0.17, "RPBE": -0.15}, {"member": "Σ5 (210)[001] symmetric tilt boundary", "r²SCAN": -0.5, "PBEsol": -0.48, "RPBE": -0.4}], "agreement": {"margin": 0.05, "all methods": {"on_each_member's_sign": {"agree": 18, "disagree": 0}, "on_each_pair's_order": {"agree": 140, "disagree": 0, "too_close_to_tell": 13}}, "PBEsol against r²SCAN": {"on_each_member's_sign": {"agree": 18, "disagree": 0}, "on_each_pair's_order": {"agree": 141, "disagree": 0, "too_close_to_tell": 12}, "mean_difference": 0.0328, "mean_absolute_difference_as_percent_of_the_mean_size": 5.0, "mean_absolute_difference_in_changes_between_members_as_percent_of_their_mean_size": 3.7}, "RPBE against r²SCAN": {"on_each_member's_sign": {"agree": 18, "disagree": 0}, "on_each_pair's_order": {"agree": 141, "disagree": 0, "too_close_to_tell": 12}, "mean_difference": 0.131, "mean_absolute_difference_as_percent_of_the_mean_size": 20.2, "mean_absolute_difference_in_changes_between_members_as_percent_of_their_mean_size": 15.2}}}]}